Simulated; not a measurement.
{"formula": "Y2PtSi3", "space_group": "Imm2", "property": "orbital make-up of the electronic states", "method": {"name": "r²SCAN, with Löwdin's projections of the states", "program": "our DFT code", "known_error": "In our tests on 61 crystals, our DFT code and VASP agreed within 0.05 eV on a centre and 1 point on a share nine times in ten, but another choice of orbitals often changes a share by 10 to 60% of itself, and typically moves a centre by 0.1 eV, or by 0.3 for an early metal's d and 0.7 for a metal's p."}, "notes": ["Our DFT code projects the states on free atoms' orbitals, made orthogonal by Löwdin's method, and our own script averages over energy, so counts and shares are approximate.", "A shell's centre is the mean energy of the middle 80% of its filled states, over all its element's atoms, and its marks are the means around their 10% and 90% points. Its count includes its share of the bonds, so a formally empty shell has one too.", "Energies are from the Fermi level, and states are counted down to −12 eV, or −17 for Y 4d and Si 3p. A shell may have gaps between its marks, so its centre is a mean and needn't be a level. Weight in a distant band can pull a mark far out, and the centre too.", "Densities of states are of both spins, and are converged to about 5%, except beside narrow peaks and in dips. Those at the Fermi level are averaged over about 0.1 eV, so beside a steep edge they take in its tail.", "The rest of the states lies in shells that aren't named, such as most elements' outer s, or in no orbital, as between the atoms. Most metals' empty p shells aren't projected on, so their neighbours' counts and shares take in part of that weight.", "The d shell of Y is wide enough to take in part of the neighbours' states, so its weight in the filled states and at the Fermi level can be too high.", "These states are calculated without spin–orbit coupling, which would split Pt 5d."], "structure": {"cell": {"a": 4.004, "b": 4.12, "c": 14.15}, "sites": [["Y", "2a", 0, 0, 0], ["Y", "2b", 0, 0.5, 0.2563], ["Pt", "2a", 0, 0, 0.5869], ["Si", "2a", 0, 0, 0.4225], ["Si", "2b", 0, 0.5, 0.6688], ["Si", "2b", 0, 0.5, 0.8332]], "relaxed_in": "r²SCAN", "starting_structure": "a guess, made by putting other elements into another crystal's structure, and relaxing or resizing it with learned potentials"}, "values": {"filled_shells": {"Y 4d": {"electrons_per_atom": 2.1, "centre_eV": -2.61, "lower_mark_eV": -7.8, "upper_mark_eV": -0.3}, "Pt 5d": {"electrons_per_atom": 9.0, "centre_eV": -4.02, "lower_mark_eV": -5.7, "upper_mark_eV": -2.0}, "Si 3p": {"electrons_per_atom": 3.0, "centre_eV": -3.66, "lower_mark_eV": -7.5, "upper_mark_eV": -0.8}}, "states_at_the_fermi_level_per_eV_per_atom": 0.4, "mean_states_per_eV_per_atom_in_ranges_from_the_fermi_level": {"−1.5 to 0 eV": 0.48, "−0.3 to 0 eV": 0.55, "0 to 0.3 eV": 0.35, "0 to 1.5 eV": 0.3}, "shares_at_the_fermi_level_percent": {"Y 4d": 51, "Si 3p": 24, "Pt 5d": 8, "the rest": 16}, "states_at_the_fermi_level_per_eV_per_atom_of_its_element": {"Y 4d": 0.61, "Pt 5d": 0.19, "Si 3p": 0.19}}, "ground_state": {"method": "r²SCAN", "program": "our DFT code", "energy_above_hull_meV_per_atom": 63, "magnetic_order": "none"}, "notes_on_the_results": {"notes": ["Within 1.5 eV of the Fermi level the density of states, per eV and atom and averaged over about 0.1 eV, is highest (0.62) at −0.25 eV. Within 1.5 eV of the Fermi level it is lowest (0.18) at +1.05 eV.", "The remaining notes are on the crystal's structure and ground state.", "The crystal lies 63 meV per atom above another structure of this formula, one built by analogy with a form of Y₂PdSi₃, in space group P6/mmm."]}, "run_times": {"this_property": ["Our DFT code, r²SCAN single point with density of states (6 atoms, 9×9×9 k-mesh, 17×17×17 k-mesh for the density of states): 27 s on 16 vCPUs (Intel Xeon)."]}}